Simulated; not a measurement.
{"title": "Ordered monolayers of R–PO(OH)₂ (R = butyl) on bare rutile TiO₂(110)", "method": "Plane-wave PAW DFT in VASP 6.6.1, at 0 K with no vibrations. rev-vdW-DF2 relaxed the structures, and r²SCAN+rVV10, optB88-vdW and BEEF-vdW are single points on those. The three vdW-DFs use VASP's recommended PAW datasets at 500 eV, and r²SCAN+rVV10 harder ones at 600 eV. The single points have real-space projectors, a dipole correction and on a metal a finer mesh of k-points than the relaxations. Smearing is Gaussian, of 0.15 eV on a metal and otherwise 0.03, and energies are extrapolated to none. At each density, rigid molecules with extended chains were packed from random starts, the learned potential PET-MAD-S with D3 relaxed and varied the best of those, and DFT relaxed the lowest few. The free molecule is the lowest of up to four conformers, with its chain extended. A second search on the potential began from the lowest arrangements of the heads and their protons that it had found with ethyl tails.", "known_errors": "This kind of calculation missed our marks against measured monolayers, each of which was compared at its measured density, or else at the one with the lowest energy per molecule. For 33 layers the change of work function was off by 0.5 to 0.6 eV (69 to 87%, by the functional), mostly too negative, which is about as poor as guessing one value. Only 8 of those were measured from a clean face, and there rev-vdW-DF2 was off by 0.4 eV (56%). The tilts of 22 were off by 23° (109%), mostly too large. The thicknesses of 13 were off by 18%, and the densities of 18 by 19%, both mostly too small. The energies are unchecked. A second, harder search of 55 random layers found a packing over 0.1 eV lower for 3 of them, by up to 0.3 eV (16%). It moved their changes of work function, which depend strongly on the packing, by about 0.14 eV (12%) on average, and by up to 1.6 eV. Finer k-points moved 16 layers' energies by at most 0.02 eV (0.3% on average). The layer is a perfect crystal with at most three molecules in its cell, on a flat face. So small a cell can space the heads unevenly, which overstates a layer's crowding. A real layer has disordered chains, domains and pinholes, and may rebuild the face, as thiolates do on Cu, Ag and Au by binding adatoms. The search started from the stated form of the head, with acidic protons free to move, so another form may be lower. No barrier to forming the layer, or to its falling apart, was calculated. The energies leave out the entropy that a gas loses on binding, and any solvent, so they don't by themselves say which density forms. ", "face": {"name": "bare rutile TiO₂(110)", "made": "The slab was cut from the bulk crystal, with 3 trilayers, of which the lowest is held. Its back has split water, which stands in for the crystal below. It keeps the lattice constants of r²SCAN+rVV10, and was relaxed again in each layer's own cell.", "caveat": "Binding on this face swings with the number of layers. On the bare slab, split water is bound about 0.1 eV (8%) more strongly than the mean for six and seven layers, and NH₃ within 2% of it. The slab's highest filled level lies in its lower half, about 0.3 eV inside the upper half's gap."}, "molecule": {"formula": "C₄H₁₁O₃P", "smiles": "OP(=O)(O)CCCC", "R": "butyl"}, "equation": "R–PO(OH)₂ → RPO₃H* + H*", "notation": "* marks what is on the face, and a negative energy is downhill from the clean face and the gas. The H* is on one of the face's anions. A tilt is from the face's normal, and the thickness runs from the clean face's highest atom to each molecule's highest, both other than H, and is averaged over the cell's molecules. The change of work function is that of the vacuum level over the face, against that under the slab. It leaves out band bending.", "layers": [{"molecules_per_nm²": 5.23, "area_per_molecule_Å²": 19.1, "molecules_in_the_cell": 2, "k_points": "3×3", "energy_of_the_equation_per_molecule_eV": {"rev-vdW-DF2": -2.13, "r²SCAN+rVV10": -2.35, "optB88-vdW": -2.42, "BEEF-vdW": -1.47}, "energy_per_area_in_rev-vdW-DF2_eV_per_nm²": -11.1, "change_of_work_function_eV": {"rev-vdW-DF2": -1.66, "r²SCAN+rVV10": -1.66, "optB88-vdW": -1.66, "BEEF-vdW": -1.59}, "tilt_of_each_tail_degrees": [18, 26], "thickness_Å": 7.4, "gauche_bonds_within_the_cell's_tails": 0, "each_molecule's_bonds_to_the_face_Å": ["O–Ti 1.97, O–Ti 2.17", "none"], "packings_relaxed_with_the_potential": 476, "DFT's_other_packings_above_it_eV_per_molecule": [0.04, 0.08], "notes_on_the_results": {"doubts": ["Not every molecule has a bond to the face, going by distances.", "Protons moved as it relaxed. In each cell the molecules have given 1 to the face, where by the equation they give 2. The values are of the relaxed structure."]}}, {"molecules_per_nm²": 3.49, "area_per_molecule_Å²": 28.7, "molecules_in_the_cell": 2, "k_points": "2×3", "energy_of_the_equation_per_molecule_eV": {"rev-vdW-DF2": -2.59, "r²SCAN+rVV10": -2.85, "optB88-vdW": -2.87, "BEEF-vdW": -1.9}, "energy_per_area_in_rev-vdW-DF2_eV_per_nm²": -9.0, "change_of_work_function_eV": {"rev-vdW-DF2": -1.44, "r²SCAN+rVV10": -1.45, "optB88-vdW": -1.43, "BEEF-vdW": -1.38}, "tilt_of_each_tail_degrees": [57, 57], "thickness_Å": 5.1, "gauche_bonds_within_the_cell's_tails": 0, "each_molecule's_bonds_to_the_face_Å": ["O–Ti 2.11, O–Ti 2.13", "O–Ti 2.00"], "packings_relaxed_with_the_potential": 480, "DFT's_other_packings_above_it_eV_per_molecule": [0.0, 0.05], "notes_on_the_results": {"doubts": ["Protons moved as it relaxed. In each cell the molecules have given 1 to the face, where by the equation they give 2. The values are of the relaxed structure."]}}, {"molecules_per_nm²": 2.61, "area_per_molecule_Å²": 38.3, "molecules_in_the_cell": 1, "k_points": "3×3", "energy_of_the_equation_per_molecule_eV": {"rev-vdW-DF2": -2.86, "r²SCAN+rVV10": -3.17, "optB88-vdW": -3.16, "BEEF-vdW": -2.07}, "energy_per_area_in_rev-vdW-DF2_eV_per_nm²": -7.5, "change_of_work_function_eV": {"rev-vdW-DF2": -1.19, "r²SCAN+rVV10": -1.19, "optB88-vdW": -1.19, "BEEF-vdW": -1.12}, "tilt_of_each_tail_degrees": [88], "thickness_Å": 3.2, "gauche_bonds_within_the_cell's_tails": 0, "each_molecule's_bonds_to_the_face_Å": ["O–Ti 1.99, O–Ti 2.10"], "packings_relaxed_with_the_potential": 238, "DFT's_other_packings_above_it_eV_per_molecule": [0.03, 0.07]}], "between_the_densities": {"molecules_per_nm²_with_the_lowest_energy_per_molecule": {"rev-vdW-DF2": 2.61, "r²SCAN+rVV10": 2.61, "optB88-vdW": 2.61, "BEEF-vdW": 2.61}, "one_density_is_within_0.05_eV_of_the_lowest_in_every_method": true, "energy_of_each_added_molecule_eV": {"from 2.61 to 3.49 per nm²": {"rev-vdW-DF2": -1.8, "r²SCAN+rVV10": -1.9, "optB88-vdW": -2.0, "BEEF-vdW": -1.4}, "from 3.49 to 5.23 per nm²": {"rev-vdW-DF2": -1.2, "r²SCAN+rVV10": -1.3, "optB88-vdW": -1.5, "BEEF-vdW": -0.6}}, "note": "An added molecule's energy is a small difference between two layers, which magnifies their errors several times."}, "structure_of_one_layer": {"molecules_per_nm²": 3.49, "cell_Å": [[7.142, 5.23, 0.0], [-3.83, 5.23, 0.0], [0.0, 0.0, 36.0]], "atoms_Å": ["O 3.42 10.30 1.39 held", "H -3.14 5.73 1.00 held", "O -1.92 2.62 2.00 held", "H 4.75 8.48 1.43 held", "Ti 0.00 0.00 3.27 held", "Ti -0.72 3.49 3.27 held", "O 0.44 1.90 3.27 held", "O -1.89 5.08 3.27 held", "O -1.92 2.62 4.54 held", "O -3.80 5.21 5.31", "Ti -1.89 2.59 6.63", "Ti -2.61 6.09 6.52", "O -1.45 4.50 6.58", "O 0.05 2.44 6.52", "O -3.82 5.22 7.86", "O -1.86 2.54 8.53", "Ti -3.78 5.15 9.75", "Ti -0.60 3.51 9.80", "O 0.43 1.82 9.90", "O -1.82 5.04 9.73", "O -1.92 2.67 11.19", "O -1.35 6.81 1.39 held", "H -0.76 7.48 1.00 held", "O 0.47 4.36 2.00 held", "H -0.01 5.00 1.43 held", "Ti 2.38 1.74 3.27 held", "Ti 1.66 5.23 3.27 held", "O 2.82 3.64 3.27 held", "O 0.49 6.82 3.27 held", "O 0.47 4.36 4.54 held", "O -1.41 6.95 5.32", "Ti 0.49 4.34 6.59", "Ti -0.23 7.83 6.58", "O 0.93 6.24 6.58", "O 2.43 4.19 6.52", "O -1.46 7.00 7.88", "O 0.56 4.30 8.53", "Ti -1.43 6.94 9.81", "Ti 1.70 5.18 10.04", "O 2.88 3.58 9.95", "O 0.50 6.77 9.87", "O 0.47 4.31 11.08", "O 1.03 8.56 1.39 held", "H 1.62 9.22 1.00 held", "O 2.85 6.10 2.00 held", "H 2.37 6.74 1.43 held", "Ti 4.76 3.49 3.27 held", "Ti 4.04 6.97 3.27 held", "O 5.20 5.38 3.27 held", "O 2.87 8.56 3.27 held", "O 2.85 6.10 4.54 held", "O 0.96 8.69 5.32", "Ti 2.87 6.08 6.59", "Ti 2.14 9.56 6.54", "O 3.30 7.98 6.57", "O 4.81 5.92 6.52", "O 0.94 8.71 7.90", "O 2.90 6.04 8.55", "Ti 0.99 8.63 9.85", "Ti 4.05 6.86 9.79", "O 5.28 5.35 9.94", "O 2.93 8.51 9.80", "O 2.92 6.10 11.11", "O 2.18 1.56 11.90", "P 0.97 0.91 12.64", "O -0.14 1.96 12.97", "O 0.40 -0.27 11.85", "C 1.51 0.45 14.30", "C 2.43 -0.75 14.44", "C 2.77 -0.98 15.91", "C 3.65 -2.20 16.16", "H -2.45 3.40 11.61", "H 0.59 0.31 14.89", "H 1.99 1.36 14.70", "H 3.35 -0.62 13.84", "H 1.94 -1.66 14.04", "H 1.83 -1.07 16.49", "H 3.28 -0.07 16.30", "H 3.88 -2.33 17.23", "H 3.15 -3.12 15.80", "H 4.60 -2.11 15.61", "O 4.31 5.51 13.18", "P 4.45 3.95 13.17", "O 3.04 3.34 13.55", "O 4.92 3.36 11.85", "C 5.61 3.55 14.47", "C 5.55 2.09 14.92", "C 6.70 1.75 15.89", "C 6.58 0.34 16.46", "H -0.85 2.18 12.26", "H 5.43 4.24 15.31", "H 6.61 3.78 14.05", "H 5.60 1.42 14.05", "H 4.58 1.90 15.42", "H 6.71 2.49 16.71", "H 7.65 1.86 15.35", "H 7.45 0.10 17.10", "H 5.68 0.24 17.09", "H 6.52 -0.41 15.66", "H 2.71 2.67 12.84", "H 3.72 5.83 12.39"]}, "run_times": ["rev-vdW-DF2 relaxation of a molecule in VASP, with the learned potential PET-MAD-S choosing the steps, 4 runs (19 atoms): 325 to 1,616 s each on 32 vCPUs (AMD EPYC).", "single points of a molecule in VASP, in rev-vdW-DF2, optB88-vdW, BEEF-vdW (19 atoms): 177 s on 32 vCPUs (Intel Xeon).", "single points of a molecule in VASP, in r²SCAN+rVV10 (19 atoms): 283 s on 32 vCPUs (AMD EPYC).", "search over packings with the learned potential PET-MAD-S and D3, 20 runs (68 to 101 atoms): 490 to 1,738 s each on 32 vCPUs (AMD EPYC, Intel Xeon).", "rev-vdW-DF2 relaxation in VASP, with the learned potential PET-MAD-S choosing the steps, 12 runs (61 to 101 atoms): 335 to 1,385 s each on 32 vCPUs (AMD EPYC, Intel Xeon).", "rev-vdW-DF2 relaxation in VASP, with the learned potential PET-MAD-S choosing the steps, 4 runs (42 atoms): 672 to 1,037 s each on 16 vCPUs (AMD EPYC, Intel Xeon).", "single points in VASP, in rev-vdW-DF2, optB88-vdW, BEEF-vdW, 4 runs (61 to 101 atoms): 343 to 627 s each on 32 vCPUs (AMD EPYC, Intel Xeon).", "single points in VASP, in r²SCAN+rVV10, 5 runs (42 to 101 atoms): 661 to 960 s each on 32 vCPUs (AMD EPYC, Intel Xeon).", "single points in VASP, in rev-vdW-DF2, with spin, 3 runs (61 to 101 atoms): 327 to 581 s each on 32 vCPUs (AMD EPYC, Intel Xeon).", "single points in VASP, in rev-vdW-DF2, optB88-vdW, BEEF-vdW (42 atoms): 570 s on 16 vCPUs (AMD EPYC).", "search over packings with the learned potential PET-MAD-S and D3, 10 runs (55 to 61 atoms): 195 to 579 s each on 16 vCPUs (AMD EPYC, Intel Xeon)."]}